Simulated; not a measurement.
{"property": "segregation of a dopant, solute or vacancy to a planar fault", "host": "AlN", "host_structure": "wurtzite", "fault": "prismatic stacking fault on (1 1 -2 0), with a shift of 1/2[1 -1 0 1]", "guest": "Mg on a site of Al, at a charge of −1", "series": ["Guests on sites of Al at the prismatic stacking fault on (1 1 -2 0), with a shift of 1/2[1 -1 0 1] in wurtzite AlN"], "definition": "A segregation energy is that of the cell with the guest at a site, less that with it at the reference, 11.8 Å from the fault's middle. A negative one means that the fault binds the guest. The cell has a uniform background of opposite charge, and no free carriers. The record is for this charge alone, which needn't be the stable one.", "method": "r²SCAN, with plane waves and PAW, in a fixed periodic cell of 240 sites, in which the faults lie 23 Å apart and the guest 10.0 Å from its images. The learned potential PET-MAD, which knows no charge, relaxed 24 starts, with the guest or its neighbours pushed off each site. r²SCAN relaxed every atom, from each ideal site, shaken and without symmetry. The plane waves faded out smoothly about a cutoff of 510 eV, with Gaussian smearing of 0.01 eV, and energies are taken to zero width. The k-mesh was 2×2×1, shifted off Γ. The DFT code's search for lower electronic states ran on each final structure, and included magnetic ones. HSE06 and PBEsol repeated the main sites as single points on r²SCAN's structures, at 480 and 480 eV. The structures were scaled by 1.002 for PBEsol, which brings the pure host to that functional's own volume. There is no spin–orbit coupling, and no vibration or temperature. Neighbours are listed out to 2.30 Å, or to 1.22 times the nearest one's distance if that is more.", "known_errors": "No segregation energy has been checked against a measurement. Wider or longer cells moved ten guests' energies by 0.003 eV (3%) on average, and at most by 0.019. A search with about three times the starts, and harder shakes, changed one of 32 cases drawn at random by over 0.01 eV: an interstitial H, by 0.08. None of those guests had a lone pair.", "segregation_energy_on_the_site_nearest_the_fault's_middle_eV": {"r2SCAN": -0.252, "HSE06": -0.237, "PBEsol": -0.237}, "agreement": "The methods agree on the sign. They span 0.015, or 6% of their mean size.", "sites": [{"height_ang": -0.9, "segregation_energy_eV": {"r2SCAN": -0.252, "HSE06": -0.237, "PBEsol": -0.237}, "r2SCAN": {"without_the_guest": {"neighbours_ang": "1 N at 1.863, 2 N at 1.898, 1 N at 1.947", "bader_charge_e": 2.49}, "neighbours_ang": "1 N at 1.987, 1 N at 2.028, 1 N at 2.060, 1 N at 2.164", "move_off_the_site_ang": 0.09, "bader_charge_e": 1.69, "gap_on_a_mesh_that_misses_the_band_edges_eV": 4.79}}, {"height_ang": -2.42, "segregation_energy_eV": {"r2SCAN": 0.241, "HSE06": 0.238, "PBEsol": 0.224}, "r2SCAN": {"without_the_guest": {"neighbours_ang": "1 N at 1.845, 1 N at 1.879, 2 N at 1.895", "bader_charge_e": 2.5}, "neighbours_ang": "1 N at 1.967, 1 N at 2.008, 2 N at 2.032", "move_off_the_site_ang": 0.03, "bader_charge_e": 1.69, "gap_on_a_mesh_that_misses_the_band_edges_eV": 4.71}}, {"height_ang": -3.98, "segregation_energy_eV": {"r2SCAN": -0.016}, "r2SCAN": {"without_the_guest": {"neighbours_ang": "3 N at 1.889, 1 N at 1.899", "bader_charge_e": 2.5}, "neighbours_ang": "2 N at 2.023, 1 N at 2.026, 1 N at 2.048", "move_off_the_site_ang": 0.03, "bader_charge_e": 1.69, "gap_on_a_mesh_that_misses_the_band_edges_eV": 4.88}}, {"height_ang": -5.53, "segregation_energy_eV": {"r2SCAN": 0.013}, "r2SCAN": {"without_the_guest": {"neighbours_ang": "3 N at 1.888, 1 N at 1.900", "bader_charge_e": 2.5}, "neighbours_ang": "3 N at 2.022, 1 N at 2.048", "move_off_the_site_ang": 0.03, "bader_charge_e": 1.69, "gap_on_a_mesh_that_misses_the_band_edges_eV": 4.84}}, {"height_ang": -10.19, "segregation_energy_eV": {"r2SCAN": -0.001}, "r2SCAN": {"without_the_guest": {"neighbours_ang": "3 N at 1.888, 1 N at 1.900", "bader_charge_e": 2.5}, "neighbours_ang": "3 N at 2.023, 1 N at 2.049", "move_off_the_site_ang": 0.03, "bader_charge_e": 1.69, "gap_on_a_mesh_that_misses_the_band_edges_eV": 4.72}}, {"height_ang": 11.75, "role": "the reference", "stands_at_eV": 0.0, "r2SCAN": {"without_the_guest": {"neighbours_ang": "3 N at 1.888, 1 N at 1.900", "bader_charge_e": 2.5}, "neighbours_ang": "3 N at 2.023, 1 N at 2.049", "move_off_the_site_ang": 0.03, "bader_charge_e": 1.69, "gap_on_a_mesh_that_misses_the_band_edges_eV": 4.71}}], "clean_fault_r2SCAN": {"energy_mJ_per_m2": 1136, "expansion_along_the_normal_ang": 0.19, "volume_for_each_site_ang3": 10.49}, "perfect_crystal_r2SCAN": {"space_group": "P6_3mc (186)", "unstrained_cell_to_which_the_indices_refer": {"a_ang": 3.107, "b_ang": 3.107, "c_ang": 4.979, "alpha": 90.0, "beta": 90.0, "gamma": 120.0}, "bulk_modulus_at_fixed_shape_and_sites_GPa": 211, "unstrained_gap_eV": 4.91}, "structures_r2SCAN": {"about": "The atoms are those nearest the guest, in Å from it, with z along the fault's normal.", "cell_ang": [[9.958, 0.0, 0.0], [0.0, 10.763, 0.0], [-2.489, 0.0, 23.493]], "at_a_height_of_-0.9_ang": ["Mg 0.000 0.000 0.000", "N 0.605 0.882 -1.674", "N 0.611 -0.084 1.932", "N -2.060 0.003 0.004", "N 0.604 -2.077 0.054", "Al -0.017 -1.864 1.796", "Al 2.450 0.841 -1.542", "Al -0.028 2.596 -1.561", "N 3.043 -0.021 -0.004", "Al 2.461 -0.104 1.822", "Al -2.541 0.842 -1.525", "Al 2.452 -1.895 0.012", "Al -0.034 -0.074 -3.099", "Al -2.529 -0.079 1.797", "Al -2.520 -1.840 -0.005", "Al -0.027 -2.791 -1.493", "N -1.928 -1.933 1.805", "Al -0.032 0.816 3.352", "N 0.560 3.441 -0.014"], "at_the_reference": ["Mg 0.000 0.000 0.000", "N 0.612 -1.927 0.000", "N 0.612 0.961 1.673", "N 0.612 0.961 -1.672", "N -2.049 -0.001 0.000", "N 3.053 -0.001 0.000", "Al 2.464 0.903 1.566", "Al 2.464 0.903 -1.566", "Al 2.464 -1.810 0.000", "Al -2.520 0.891 1.546", "Al -2.520 0.891 -1.546", "Al -2.519 -1.786 0.000", "Al -0.013 2.688 -1.570", "Al -0.013 2.688 1.570", "Al -0.015 0.012 -3.114", "Al -0.013 -2.705 -1.544", "Al -0.013 -2.705 1.544", "Al -0.015 0.012 3.115"]}, "run_times": ["r²SCAN relaxation of the perfect crystal, in the DFT code (4 atoms): 10 s on 8 vCPUs (AMD EPYC).", "a search of a boundary's structures on the learned potential PET-MAD (60 atoms): 63 s on 16 vCPUs (AMD EPYC).", "r²SCAN relaxation of a fault, with single points of it and of the perfect crystal, in the DFT code (60 atoms): 410 s on 16 vCPUs (AMD EPYC).", "a search of a guest's sites and forms on the learned potential PET-MAD (240 atoms): 172 s on 16 vCPUs (AMD EPYC).", "r²SCAN runs of the wide cell without a guest, in the DFT code, 2 runs (240 atoms): 36 to 88 s each on 16 vCPUs (AMD EPYC, Intel Xeon).", "r²SCAN relaxation and single point of a guest at one site, in the DFT code, 6 runs (240 atoms): 222 to 492 s each on 16 vCPUs (Intel Xeon).", "HSE06 single points on r²SCAN's structures, in the DFT code (240 atoms): 45 s on one H100.", "PBEsol search for the perfect crystal's volume, in the DFT code (4 atoms): 4 s on 8 vCPUs (AMD EPYC).", "PBEsol single points on r²SCAN's structures, in the DFT code, 3 runs (240 atoms): 83 to 174 s each on 16 vCPUs (AMD EPYC, AMD EPYC 9755, Intel Xeon)."]}